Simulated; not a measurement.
{"series": "The (110) films of NiAl (CsCl type), with F on the upper face", "what_changes": "the thickness", "about": "These values are gathered from the members' own records, and the series may have further members that aren't given here. A pair of members is compared in the methods that have both. The methods disagree on it if two put it in opposite orders, each by more than any stated margin, and it's otherwise too close to tell if one is within that margin. Signs are counted likewise. A percentage is null where the mean size is within the margin. Agreement between methods doesn't show that they're right.", "quantities": [{"quantity": "the ballistic conductance per area along [001], in 1/(fΩ m²)", "methods_and_checks": ["Plane-wave DFT in VASP, for perfect, free-standing cuts through the crystal, relaxed in r²SCAN, and scaled to each other method's lattice. The cover has one atom in each repeat of the bare film, or 8.6 per nm². It's perfectly ordered, so it changes the bands but scatters nothing. Its atoms lie 2.9 Å apart, in rows that are 4.0 Å apart and run at 0° to [001] and 90° to [1-10]. Sizes are nominal. The ballistic conductance counts the open channels at 300 K, and isn't a resistivity. It hasn't been checked against measurements."], "members": [{"member": "0.61 nm, of Al3Ni3F", "r²SCAN": 0.827, "PBEsol": 0.857, "RPBE": 0.819}, {"member": "1.21 nm, of Al6Ni6F", "r²SCAN": 0.879, "PBEsol": 0.904, "RPBE": 0.869}, {"member": "1.82 nm, of Al9Ni9F", "r²SCAN": 0.866, "PBEsol": 0.879, "RPBE": 0.849}, {"member": "3.04 nm, of Al15Ni15F", "r²SCAN": 0.848, "PBEsol": 0.857, "RPBE": 0.817}], "agreement": {"margin": 0.03, "all methods": {"on_each_member's_sign": {"agree": 4, "disagree": 0}, "on_each_pair's_order": {"agree": 2, "disagree": 0, "too_close_to_tell": 4}}, "PBEsol against r²SCAN": {"on_each_member's_sign": {"agree": 4, "disagree": 0}, "on_each_pair's_order": {"agree": 2, "disagree": 0, "too_close_to_tell": 4}, "mean_difference": 0.0193, "mean_absolute_difference_as_percent_of_the_mean_size": 2.3, "mean_absolute_difference_in_changes_between_members_as_percent_of_their_mean_size": null}, "RPBE against r²SCAN": {"on_each_member's_sign": {"agree": 4, "disagree": 0}, "on_each_pair's_order": {"agree": 2, "disagree": 0, "too_close_to_tell": 4}, "mean_difference": -0.0165, "mean_absolute_difference_as_percent_of_the_mean_size": 1.9, "mean_absolute_difference_in_changes_between_members_as_percent_of_their_mean_size": null}}}, {"quantity": "the ballistic conductance per area along [1-10], in 1/(fΩ m²)", "methods_and_checks": ["Plane-wave DFT in VASP, for perfect, free-standing cuts through the crystal, relaxed in r²SCAN, and scaled to each other method's lattice. The cover has one atom in each repeat of the bare film, or 8.6 per nm². It's perfectly ordered, so it changes the bands but scatters nothing. Its atoms lie 2.9 Å apart, in rows that are 4.0 Å apart and run at 0° to [001] and 90° to [1-10]. Sizes are nominal. The ballistic conductance counts the open channels at 300 K, and isn't a resistivity. It hasn't been checked against measurements."], "members": [{"member": "0.61 nm, of Al3Ni3F", "r²SCAN": 0.89, "PBEsol": 0.907, "RPBE": 0.87}, {"member": "1.21 nm, of Al6Ni6F", "r²SCAN": 0.897, "PBEsol": 0.908, "RPBE": 0.889}, {"member": "1.82 nm, of Al9Ni9F", "r²SCAN": 0.839, "PBEsol": 0.849, "RPBE": 0.84}, {"member": "3.04 nm, of Al15Ni15F", "r²SCAN": 0.836, "PBEsol": 0.845, "RPBE": 0.827}], "agreement": {"margin": 0.03, "all methods": {"on_each_member's_sign": {"agree": 4, "disagree": 0}, "on_each_pair's_order": {"agree": 3, "disagree": 0, "too_close_to_tell": 3}}, "PBEsol against r²SCAN": {"on_each_member's_sign": {"agree": 4, "disagree": 0}, "on_each_pair's_order": {"agree": 4, "disagree": 0, "too_close_to_tell": 2}, "mean_difference": 0.0118, "mean_absolute_difference_as_percent_of_the_mean_size": 1.4, "mean_absolute_difference_in_changes_between_members_as_percent_of_their_mean_size": 10.7}, "RPBE against r²SCAN": {"on_each_member's_sign": {"agree": 4, "disagree": 0}, "on_each_pair's_order": {"agree": 3, "disagree": 0, "too_close_to_tell": 3}, "mean_difference": -0.009, "mean_absolute_difference_as_percent_of_the_mean_size": 1.1, "mean_absolute_difference_in_changes_between_members_as_percent_of_their_mean_size": 27.4}}}, {"quantity": "the adsorption energy over half a molecule, in eV", "methods_and_checks": ["Plane-wave DFT in VASP, for perfect, free-standing cuts through the crystal, relaxed in r²SCAN, and scaled to each other method's lattice. The cover has one atom in each repeat of the bare film, or 8.6 per nm². It's perfectly ordered, so it changes the bands but scatters nothing. Its atoms lie 2.9 Å apart, in rows that are 4.0 Å apart and run at 0° to [001] and 90° to [1-10]. Sizes are nominal. The ballistic conductance counts the open channels at 300 K, and isn't a resistivity. It hasn't been checked against measurements."], "members": [{"member": "0.61 nm, of Al3Ni3F", "r²SCAN": -3.92, "PBEsol": -3.76, "RPBE": -3.53}, {"member": "1.21 nm, of Al6Ni6F", "r²SCAN": -3.84, "PBEsol": -3.68, "RPBE": -3.44}, {"member": "1.82 nm, of Al9Ni9F", "r²SCAN": -3.86, "PBEsol": -3.7, "RPBE": -3.45}, {"member": "3.04 nm, of Al15Ni15F", "r²SCAN": -3.86, "PBEsol": -3.7, "RPBE": -3.45}], "agreement": {"margin": 0.03, "all methods": {"on_each_member's_sign": {"agree": 4, "disagree": 0}, "on_each_pair's_order": {"agree": 3, "disagree": 0, "too_close_to_tell": 3}}, "PBEsol against r²SCAN": {"on_each_member's_sign": {"agree": 4, "disagree": 0}, "on_each_pair's_order": {"agree": 3, "disagree": 0, "too_close_to_tell": 3}, "mean_difference": 0.16, "mean_absolute_difference_as_percent_of_the_mean_size": 4.1, "mean_absolute_difference_in_changes_between_members_as_percent_of_their_mean_size": 0.0}, "RPBE against r²SCAN": {"on_each_member's_sign": {"agree": 4, "disagree": 0}, "on_each_pair's_order": {"agree": 3, "disagree": 0, "too_close_to_tell": 3}, "mean_difference": 0.402, "mean_absolute_difference_as_percent_of_the_mean_size": 10.4, "mean_absolute_difference_in_changes_between_members_as_percent_of_their_mean_size": 29.2}}}]}